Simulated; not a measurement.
{"material": "Pnnm NiSb₂(110) on R-3m KPrTe₂(0001)", "family": "metals on semiconductors and insulators", "design": {"substrate": "KPrTe2", "film": "NiSb2", "fit": 1}, "method": "One abrupt interface between two stoichiometric slabs in vacuum, at 0 K, with the film strained to the substrate. Indices are on the axes of each space group's standard setting. Each crystal was relaxed beforehand in r²SCAN+rVV10 in VASP. The learned potential PET-MAD ranked its faces and endings, and with D3 chose the arrangement, and but for magnetic metals and some other magnets set the film's thinning and inner displacements and each slab's far face, which DFT holds as they are. r²SCAN+rVV10 in our DFT code (PAW, 480 eV, dipole correction) relaxed up to 6 Å on each side of the interface, and the same atoms of each slab alone, for up to three pairs of endings. The values are those of the pair with the highest work of separation less the cost of its two cuts, which is the potential's less what the bare slabs gain in DFT. Band edges are those of the unstrained bulk crystals in HSE06, plus any spin–orbit shift from r²SCAN in VASP, lined up by the atoms' potentials in each slab's middle, and followed to the interface along any field there.", "check_against_measurements": {"summary": "The barriers were compared with published measurements on 249 pairs, whatever face was measured and with a pair's two barriers related by its measured gap, and were 0.45 eV off for electrons and 0.53 for holes (root mean square), with the largest misses on wide gaps. Their differences between two substrates under one metal beat predicting none, though for electrons only narrowly without the gaps of over 5 eV, but those between two metals on one substrate didn't: they were 0.44 eV off against 0.38, though 70% of those measured at 0.2 eV or more had the right sign. The works were compared with those of 62 pairs, mostly from liquid drops on ceramics or glass and then raised by 28% (the median by which the solid metals' calculated surface energies exceed their liquids' measured surface tensions), and were 0.76 J/m² too high on average, most of all on nitrides, SiC and diamond, and their differences were worse than predicting none (1.04 against 0.54 J/m²). The dipole is unchecked. Where two metals' barriers were calculated to differ by 0.65 eV or more, the measured difference was typically a third of that, so a ranking of metals is the calculation's, and may not hold in real contacts. The 25 electron barriers that were calculated at 0.6 eV or less, with 1.5 eV or more for holes, were 0.5 eV too low on average. About a fifth of the library was added after this comparison: most of its magnets, ordered alloys and semimetals, every crystal of over 24 atoms, and those with Pr, Nd or a noble gas. Eleven electron barriers with those metals, seven of them Cr's, were then 0.77 eV off, or 0.43 without Cr on BN, which was 2.2 eV too low. Three more were stopped unfinished.", "properties": {"electron barrier": {"bar": "missed, with an error in a change of substrate of 0.63 eV, against a bar of 0.40 and 1.31 for predicting no change", "least_change_taken_as_resolved": "0.65 eV"}, "hole barrier": {"bar": "missed, with an error in a change of substrate of 0.80 eV, against a bar of 0.40 and 1.71 for predicting no change", "least_change_taken_as_resolved": "0.8 eV"}}, "failed": {"a barrier's change between two metals on one substrate": "an error of 0.44 eV, against a bar of 0.40 and 0.38 for predicting no change", "work of separation": "an error in a change of 1.04 J/m², against a bar of 0.45 and 0.54 for predicting no change"}}, "known_limit": "Against measurements of liquid metals on crystals with a gap, this method's works of separation did worse than predicting no change. They are those of ideal, clean faces, and can be many times the measured ones, above all on diamond, SiC and nitrides.", "warnings": ["The 4f electrons of Pr are held in the core, as for a trivalent atom, by pslibrary's PAW files with an added f projector that was set by agreement with VASP.", "In real KPrTe₂, 4f levels can lie inside this gap, which may then be narrower, and neither code has them.", "Nothing tests how far the two crystals would react in time, or whether this interface could be grown. Other faces, endings or oxygen contents can give very different values."], "caution": "Some of these results are doubtful; see the notes after them.", "substrate": {"formula": "KPrTe2", "space_group": "R-3m", "lattice_lengths_A": [4.626, 4.626, 24.361], "face": "(0001)", "cells_in_the_ending": 2, "outer_planes_before_relaxing": "K, Te₂ at 2.3 Å", "on_the_relaxed_bare_face": "each element's outermost atom lies at a depth of 0.0 Å for K, 1.9 Å for Te and 3.7 Å for Pr", "hse06_gap_eV": 1.6, "r2scan_rvv10_gap_without_spin_orbit_coupling_eV": 1.53, "spin_orbit_coupling_included": true, "bare_ionisation_energy_eV": 2.29, "bare_electron_affinity_eV": 0.69}, "film": {"formula": "NiSb2", "space_group": "Pnnm", "lattice_lengths_A": [5.172, 6.294, 3.848], "face": "(110)", "cells_in_the_ending": 1, "outer_planes_before_relaxing": "Sb, Sb at 1.1 Å, Ni₂ at 1.7 Å, Sb at 2.2 Å", "on_the_relaxed_bare_face": "each element's outermost atom lies at a depth of 0.0 Å for Sb and 1.6 Å for Ni", "note": "The lattice lengths are the unstrained crystal's, and the bare levels the strained film's.", "bare_work_function_eV": 4.71}, "fit": "5 cells of NiSb₂(110) on 8 of KPrTe₂(0001), with [1-10] along [1-100], in 148.3 Å² and 186 atoms; the film is strained by −1.7% and −3.8% in the plane and +2.2% along its normal", "values": {"electron_barrier_eV": 1.62, "hole_barrier_eV": -0.01, "work_of_separation_J_per_m2": 0.43, "shortest_distance_across_A": 3.3, "interface_dipole_eV": 2.4}, "standard_errors": {"work_of_separation_J_per_m2": 0.02, "electron_barrier_eV": 0.07, "hole_barrier_eV": 0.07, "interface_dipole_eV": 0.09, "shortest_distance_across_A": 0.08}, "definitions": {"electron_barrier_eV": "The substrate's conduction edge less the Fermi level.", "hole_barrier_eV": "The Fermi level less the substrate's valence edge.", "work_of_separation_J_per_m2": "The energy to part the interface into two relaxed slabs, with the film still strained.", "shortest_distance_across_A": "The shortest distance between an atom of the substrate and one of the film.", "interface_dipole_eV": "How far joining raises the film's levels against the substrate's, from where a common vacuum level puts them.", "standard_errors": "Rough allowances for tied endings, a field in a slab, charge in r²SCAN's bands or a semimetal's gap on the k-mesh. They aren't statistical, and leave out the method's own error."}, "search": ["the learned potential PET-MAD, with D3's dispersion, relaxed 48 placings of 3 pairs of endings, and has a work of separation of 0.53 J/m² for this one", "KPrTe₂(0001) is made neutral by a partly filled outer plane, and ends, before relaxing and in 2 cells of its face, in K, Te₂ at 2.3 Å", "NiSb₂ ends, before relaxing and in one cell of its face, in Sb, Sb at 1.1 Å, Ni₂ at 1.7 Å, Sb at 2.2 Å", "the potential has no spin, and was given La in place of Pr"], "other_endings": ["in the same DFT with NiSb₂ ending in Sb, Sb at 0.6 Å, Sb at 1.8 Å, Ni₂ at 2.3 Å, which ranks 0.06 J/m² behind: electron barrier 1.75 eV, hole barrier −0.15 eV, dipole +2.23 eV and work of separation 0.39 J/m², with a bare work function of 4.67 eV for NiSb₂ and Sb–K nearest across (its joined cell's furthest atom, of Sb, moved 0.83 Å; less sure, for charge in r²SCAN's own bands, a negative barrier and a rearranged bare slab)", "in the same DFT with NiSb₂ ending in Sb, Ni₂ at 0.6 Å, Sb at 1.1 Å, Sb at 2.2 Å, which ranks 0.07 J/m² behind: electron barrier 1.63 eV, hole barrier −0.03 eV, dipole +2.40 eV and work of separation 0.40 J/m², with a bare work function of 4.72 eV for NiSb₂ and Ni–K nearest across (its joined cell's furthest atom, of K, moved 0.50 Å; less sure, for a negative barrier)", "another pair of endings ties with the first, in this ranking or in the potential's alone, so its values could have come first"], "bonding": "shortest distance across 3.30 Å (Ni–K, the film's atom first); contacts within 1.17 times their covalent radii and 0.7 Å of both atoms' shortest: Ni–K 2.7 per nm² at 3.30–3.79 Å, Sb–K 10.1 per nm² at 3.43–3.99 Å", "structure": {"cell_A": [[-6.939, -4.006, 0.0], [9.252, -16.025, 0.0], [0.0, 0.0, 50.4]], "symbols": "K Te Te Pr Pr Te Te K K Te Te Pr Pr Te Te K K Te Te Pr Pr Te Te K K Te Te Pr Pr Te Te K K Te Te Pr Pr Te Te K K Te Te Pr Pr Te Te K K Te Te Pr Pr Te Te K K Te Te Pr Pr Te Te K K Te Te Pr Pr Te Te K K Te Te Pr Pr Te Te K K Te Te Pr Pr Te Te K K Te Te Pr Pr Te Te K Sb Sb Ni Ni Sb Sb Sb Sb Ni Ni Sb Sb Sb Sb Ni Ni Sb Sb Sb Sb Ni Ni Sb Sb Sb Sb Ni Ni Sb Sb Sb Sb Ni Ni Sb Sb Sb Sb Ni Ni Sb Sb Sb Sb Ni Ni Sb Sb Sb Sb Ni Ni Sb Sb Sb Sb Ni Ni Sb Sb Sb Sb Ni Ni Sb Sb Sb Sb Ni Ni Sb Sb Sb Sb Ni Ni Sb Sb Sb Sb Ni Ni Sb Sb Sb Sb Ni Ni Sb Sb", "substrate_atoms": 96, "positions_from_the_learned_potential_A": [[2.29, -12.04, 6.88], [-0.02, -13.37, 8.82], [2.33, -9.34, 8.8], [4.64, -10.68, 10.61], [-0.02, -10.7, 10.62], [2.31, -12.02, 12.42], [4.63, -8.01, 12.42], [2.31, -9.35, 14.69], [0.0, -13.35, 14.69], [0.0, -10.68, 16.97], [4.63, -10.68, 16.97], [-2.31, -12.02, 18.75], [2.31, -12.02, 18.75], [2.31, -9.35, 20.54], [-0.0, -13.35, 20.54], [4.63, -10.68, 22.81], [0.0, -10.68, 22.81], [2.31, -12.02, 25.09], [-2.31, -12.02, 25.09], [-0.01, -13.37, 26.89], [2.34, -9.34, 26.91], [4.65, -10.66, 28.66], [-0.01, -10.7, 28.65], [2.34, -12.06, 30.71], [-0.02, -8.03, 6.88], [-2.33, -9.36, 8.82], [0.02, -5.33, 8.8], [2.33, -6.67, 10.61], [-2.33, -6.69, 10.62], [-0.0, -8.01, 12.42], [2.31, -4.01, 12.42], [0.0, -5.34, 14.69], [-2.31, -9.35, 14.69], [-2.31, -6.68, 16.97], [2.31, -6.68, 16.97], [-4.63, -8.01, 18.75], [0.0, -8.01, 18.75], [-0.0, -5.34, 20.54], [-2.31, -9.35, 20.54], [2.31, -6.68, 22.81], [-2.31, -6.68, 22.81], [0.0, -8.01, 25.09], [-4.63, -8.01, 25.09], [-2.33, -9.36, 26.9], [0.03, -5.33, 26.91], [2.33, -6.66, 28.68], [-2.34, -6.67, 28.65], [-0.08, -8.05, 30.7], [-2.34, -4.02, 6.88], [-4.65, -5.36, 8.82], [-2.29, -1.33, 8.8], [0.02, -2.67, 10.61], [-4.65, -2.68, 10.62], [-2.31, -4.01, 12.42], [-0.0, -0.0, 12.42], [-2.31, -1.34, 14.69], [-4.63, -5.34, 14.69], [-4.63, -2.67, 16.97], [0.0, -2.67, 16.97], [-6.94, -4.01, 18.75], [-2.31, -4.01, 18.75], [-2.31, -1.34, 20.54], [-4.63, -5.34, 20.54], [0.0, -2.67, 22.81], [-4.63, -2.67, 22.81], [-2.31, -4.01, 25.09], [-6.94, -4.01, 25.09], [-4.64, -5.34, 26.89], [-2.29, -1.33, 26.9], [0.03, -2.66, 28.67], [4.59, -18.69, 28.66], [-2.35, -3.96, 30.7], [4.6, -16.04, 6.88], [2.29, -17.38, 8.82], [4.65, -13.34, 8.8], [6.96, -14.68, 10.61], [2.29, -14.7, 10.62], [4.63, -16.03, 12.42], [6.94, -12.02, 12.42], [4.63, -13.35, 14.69], [2.31, -17.36, 14.69], [2.31, -14.69, 16.97], [6.94, -14.69, 16.97], [0.0, -16.03, 18.75], [4.63, -16.03, 18.75], [4.63, -13.35, 20.54], [2.31, -17.36, 20.54], [6.94, -14.69, 22.81], [2.31, -14.69, 22.81], [4.63, -16.03, 25.09], [0.0, -16.03, 25.09], [2.31, -17.37, 26.89], [4.64, -13.35, 26.91], [6.97, -14.67, 28.65], [2.29, -14.71, 28.66], [4.68, -15.99, 30.7], [-2.15, -7.08, 43.52], [0.78, -7.52, 42.73], [1.18, -5.15, 41.74], [-1.29, -8.72, 41.76], [-3.42, -9.94, 41.4], [-2.03, -7.01, 40.1], [0.34, -5.64, 39.5], [-3.37, -9.91, 38.48], [-2.91, -7.51, 37.78], [1.48, -7.11, 37.78], [-0.61, -8.32, 37.12], [0.79, -5.38, 36.07], [-3.79, -8.02, 35.47], [-0.56, -8.3, 34.21], [-0.07, -5.89, 33.83], [-2.67, -9.51, 33.8], [2.2, -6.7, 32.95], [-3.73, -7.98, 32.01], [-0.3, -10.28, 43.52], [2.63, -10.73, 42.73], [3.03, -8.36, 41.74], [0.56, -11.92, 41.76], [-1.57, -13.15, 41.4], [-0.18, -10.22, 40.1], [2.19, -8.84, 39.5], [-1.52, -13.12, 38.48], [-1.06, -10.72, 37.78], [3.33, -10.32, 37.78], [1.24, -11.53, 37.1], [2.63, -8.58, 36.07], [-1.94, -11.23, 35.47], [1.27, -11.5, 34.18], [1.77, -9.08, 33.83], [-0.84, -12.73, 33.8], [4.02, -9.9, 32.94], [-1.87, -11.2, 32.01], [1.55, -13.49, 43.52], [4.48, -13.93, 42.73], [4.88, -11.56, 41.74], [2.41, -15.13, 41.76], [0.28, -16.36, 41.4], [1.67, -13.42, 40.1], [4.04, -12.05, 39.5], [0.33, -16.32, 38.48], [0.79, -13.92, 37.78], [5.18, -13.52, 37.78], [3.08, -14.74, 37.08], [4.48, -11.79, 36.07], [-0.09, -14.44, 35.47], [3.11, -14.71, 34.14], [3.61, -12.29, 33.84], [0.98, -15.95, 33.79], [5.82, -13.14, 32.84], [-0.06, -14.43, 32.01], [3.4, -16.69, 43.52], [6.33, -17.14, 42.73], [6.73, -14.77, 41.74], [4.26, -18.33, 41.76], [2.13, -19.56, 41.4], [3.52, -16.63, 40.1], [5.89, -15.25, 39.5], [2.19, -19.53, 38.48], [2.64, -17.13, 37.78], [7.03, -16.73, 37.78], [4.93, -17.94, 37.08], [6.32, -15.0, 36.07], [1.75, -17.65, 35.47], [4.97, -17.93, 34.14], [5.45, -15.51, 33.84], [2.83, -19.16, 33.79], [7.7, -16.38, 32.84], [1.77, -17.63, 32.02], [-4.0, -3.87, 43.52], [-1.07, -4.32, 42.73], [-0.67, -1.95, 41.74], [-3.14, -5.51, 41.76], [-5.27, -6.74, 41.4], [-3.89, -3.8, 40.1], [-1.51, -2.43, 39.5], [-5.22, -6.71, 38.48], [-4.76, -4.31, 37.78], [-0.37, -3.91, 37.78], [-2.46, -5.12, 37.1], [-1.07, -2.18, 36.07], [-5.65, -4.82, 35.47], [-2.42, -5.11, 34.18], [-1.94, -2.69, 33.83], [-4.54, -6.31, 33.79], [0.34, -3.53, 32.94], [-5.63, -4.8, 32.01]], "relaxed_positions_A": [[2.29, -12.04, 6.88], [-0.02, -13.37, 8.82], [2.33, -9.34, 8.8], [4.64, -10.68, 10.61], [-0.02, -10.7, 10.62], [2.31, -12.02, 12.42], [4.63, -8.01, 12.42], [2.31, -9.35, 14.69], [0.0, -13.35, 14.69], [0.0, -10.68, 16.97], [4.63, -10.68, 16.97], [-2.31, -12.02, 18.75], [2.31, -12.02, 18.75], [2.31, -9.35, 20.54], [0.0, -13.35, 20.54], [4.63, -10.68, 22.81], [0.0, -10.68, 22.81], [2.31, -12.02, 25.09], [-2.31, -12.02, 25.09], [-0.01, -13.37, 26.86], [2.34, -9.33, 26.9], [4.67, -10.65, 28.65], [-0.03, -10.72, 28.66], [2.36, -12.04, 30.63], [-0.02, -8.03, 6.88], [-2.33, -9.36, 8.82], [0.02, -5.33, 8.8], [2.33, -6.67, 10.61], [-2.33, -6.69, 10.62], [0.0, -8.01, 12.42], [2.31, -4.01, 12.42], [0.0, -5.34, 14.69], [-2.31, -9.35, 14.69], [-2.31, -6.68, 16.97], [2.31, -6.68, 16.97], [-4.63, -8.01, 18.75], [0.0, -8.01, 18.75], [0.0, -5.34, 20.54], [-2.31, -9.35, 20.54], [2.31, -6.68, 22.81], [-2.31, -6.68, 22.81], [0.0, -8.01, 25.09], [-4.63, -8.01, 25.09], [-2.33, -9.36, 26.87], [0.03, -5.33, 26.9], [2.36, -6.65, 28.67], [-2.36, -6.69, 28.66], [-0.03, -8.03, 30.63], [-2.34, -4.02, 6.88], [-4.65, -5.36, 8.82], [-2.29, -1.33, 8.8], [0.02, -2.67, 10.61], [-4.65, -2.68, 10.62], [-2.31, -4.01, 12.42], [0.0, 0.0, 12.42], [-2.31, -1.34, 14.69], [-4.63, -5.34, 14.69], [-4.63, -2.67, 16.97], [0.0, -2.67, 16.97], [-6.94, -4.01, 18.75], [-2.31, -4.01, 18.75], [-2.31, -1.34, 20.54], [-4.63, -5.34, 20.54], [0.0, -2.67, 22.81], [-4.63, -2.67, 22.81], [-2.31, -4.01, 25.09], [-6.94, -4.01, 25.09], [-4.65, -5.34, 26.86], [-2.29, -1.33, 26.89], [0.05, -2.65, 28.66], [4.58, -18.71, 28.66], [-2.31, -3.96, 30.63], [4.6, -16.04, 6.88], [2.29, -17.38, 8.82], [4.65, -13.34, 8.8], [6.96, -14.68, 10.61], [2.29, -14.7, 10.62], [4.63, -16.03, 12.42], [6.94, -12.02, 12.42], [4.63, -13.35, 14.69], [2.31, -17.36, 14.69], [2.31, -14.69, 16.97], [6.94, -14.69, 16.97], [0.0, -16.03, 18.75], [4.63, -16.03, 18.75], [4.63, -13.35, 20.54], [2.31, -17.36, 20.54], [6.94, -14.69, 22.81], [2.31, -14.69, 22.81], [4.63, -16.03, 25.09], [0.0, -16.03, 25.09], [2.31, -17.36, 26.85], [4.65, -13.34, 26.9], [6.99, -14.66, 28.64], [2.28, -14.72, 28.66], [4.7, -15.98, 30.63], [-2.09, -7.04, 43.47], [0.84, -7.49, 42.69], [1.24, -5.12, 41.7], [-1.23, -8.68, 41.71], [-3.36, -9.91, 41.36], [-1.97, -6.97, 40.05], [0.4, -5.6, 39.46], [-3.3, -9.88, 38.44], [-2.85, -7.48, 37.73], [1.55, -7.08, 37.74], [-0.55, -8.29, 37.05], [0.82, -5.36, 36.0], [-3.74, -8.0, 35.41], [-0.61, -8.32, 34.11], [-0.12, -5.91, 33.82], [-2.7, -9.53, 33.71], [2.13, -6.74, 32.95], [-3.8, -8.0, 31.95], [-0.24, -10.25, 43.47], [2.69, -10.69, 42.69], [3.09, -8.32, 41.7], [0.62, -11.89, 41.71], [-1.51, -13.11, 41.36], [-0.12, -10.18, 40.05], [2.25, -8.81, 39.46], [-1.45, -13.08, 38.44], [-1.0, -10.68, 37.73], [3.4, -10.28, 37.74], [1.3, -11.5, 37.03], [2.67, -8.57, 36.0], [-1.9, -11.2, 35.41], [1.22, -11.52, 34.08], [1.72, -9.11, 33.82], [-0.88, -12.75, 33.74], [3.95, -9.94, 32.92], [-1.93, -11.25, 31.95], [1.61, -13.45, 43.47], [4.54, -13.9, 42.69], [4.94, -11.53, 41.7], [2.47, -15.09, 41.71], [0.34, -16.32, 41.36], [1.73, -13.38, 40.05], [4.1, -12.01, 39.46], [0.4, -16.29, 38.44], [0.85, -13.89, 37.73], [5.25, -13.49, 37.74], [3.15, -14.7, 37.01], [4.51, -11.78, 36.0], [-0.06, -14.41, 35.43], [3.05, -14.75, 34.02], [3.55, -12.33, 33.82], [0.94, -15.98, 33.76], [5.76, -13.17, 32.83], [-0.08, -14.46, 32.0], [3.46, -16.66, 43.47], [6.39, -17.1, 42.69], [6.79, -14.73, 41.7], [4.32, -18.3, 41.71], [2.19, -19.53, 41.36], [3.58, -16.59, 40.05], [5.95, -15.22, 39.46], [2.25, -19.49, 38.44], [2.7, -17.09, 37.73], [7.1, -16.69, 37.74], [5.0, -17.9, 37.01], [6.35, -14.99, 36.0], [1.79, -17.62, 35.44], [4.91, -17.97, 34.02], [5.4, -15.54, 33.82], [2.79, -19.18, 33.76], [7.63, -16.4, 32.83], [1.75, -17.64, 32.02], [-3.94, -3.84, 43.47], [-1.01, -4.28, 42.69], [-0.61, -1.91, 41.7], [-3.08, -5.48, 41.71], [-5.21, -6.7, 41.36], [-3.82, -3.77, 40.05], [-1.45, -2.4, 39.46], [-5.15, -6.67, 38.44], [-4.7, -4.27, 37.73], [-0.3, -3.87, 37.74], [-2.4, -5.08, 37.03], [-1.04, -2.16, 36.0], [-5.6, -4.8, 35.43], [-2.46, -5.14, 34.08], [-1.99, -2.72, 33.82], [-4.57, -6.34, 33.73], [0.27, -3.56, 32.92], [-5.67, -4.8, 31.99]], "largest_force_eV_per_A": 0.016}, "notes_on_the_results": {"warnings": ["KPrTe₂'s bare levels, and so the dipole, are those of its partly filled plane, and may be far from a real surface's. So may the line-up, where the crystals hardly bond.", "A negative barrier's size isn't reliable, since the edges were corrected after the charge had settled, and the k-mesh misses the band's extremum. It means that there is little or no barrier, and that the other is about the gap."]}, "run_times": ["structure search with the learned potential PET-MAD and D3 (186 atoms): 370 s on 16 vCPUs (AMD EPYC).", "r²SCAN+rVV10 potentials and edges of a bulk crystal in our DFT code (4 atoms): 7 s on 16 vCPUs (Intel Xeon).", "HSE06 band edges of a bulk crystal in our DFT code (4 atoms): 36 s on 16 vCPUs (AMD EPYC).", "r²SCAN+rVV10 relaxation of a slab in our DFT code, 7 runs (90 to 186 atoms): 114 to 1,798 s each on 16 vCPUs (AMD EPYC, Intel Xeon).", "r²SCAN+rVV10 single point of a slab in our DFT code, 7 runs (90 to 186 atoms): 139 to 1,040 s each on 16 vCPUs (Intel Xeon)."]}